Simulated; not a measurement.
{"series": "The 180° wall on (010), with the tetragonal pattern kept and the polar layers in register, moving so that each oxygen stays within its own tetrahedron of cations, in bulk HfO₂ that is strained across its polar axis", "what_changes": "the biaxial strain", "about": "These values are gathered from the members' own records, and the series may have further members that aren't given here. A pair of members is compared in the methods that have both. The methods disagree on it if two put it in opposite orders, each by more than any stated margin, and it's otherwise too close to tell if one is within that margin. Signs are counted likewise. A percentage is null where the mean size is within the margin. Agreement between methods doesn't show that they're right.", "quantities": [{"quantity": "the wall's energy, in mJ/m²", "methods_and_checks": ["Plane-wave PAW DFT at 0 K in the DFT code. r²SCAN+rVV10, r²SCAN and PBEsol each have their own structures, and the LDA and HSE06 are single points on the first's, scaled to their own lattices. No directly measured wall energy was found to check these against."], "members": [{"member": "−3%", "r²SCAN+rVV10": 546.8, "r²SCAN": 519.0, "PBEsol": 507.4, "LDA": 541.6, "HSE06": 500.7}, {"member": "−2%", "r²SCAN+rVV10": 507.5, "r²SCAN": 477.9, "PBEsol": 472.8, "LDA": 510.9, "HSE06": 460.8}, {"member": "−1%", "r²SCAN+rVV10": 465.5, "r²SCAN": 434.2, "PBEsol": 435.3, "LDA": 477.2, "HSE06": 418.2}, {"member": "0%", "r²SCAN+rVV10": 420.1, "r²SCAN": 387.0, "PBEsol": 394.3, "LDA": 440.4, "HSE06": 372.8}, {"member": "+1%", "note": "The functionals' separate relaxations may have ended in unlike forms of the wall, so part of their spread may come from the search.", "r²SCAN+rVV10": 370.2, "r²SCAN": 326.8, "PBEsol": 345.3, "LDA": 399.1, "HSE06": 323.0}, {"member": "+2%", "r²SCAN+rVV10": 275.4, "r²SCAN": 227.3, "PBEsol": 246.8, "LDA": 316.5, "HSE06": 207.6}], "agreement": {"margin": 2.0, "all methods": {"on_each_member's_sign": {"agree": 6, "disagree": 0}, "on_each_pair's_order": {"agree": 15, "disagree": 0}}, "r²SCAN against r²SCAN+rVV10": {"on_each_member's_sign": {"agree": 6, "disagree": 0}, "on_each_pair's_order": {"agree": 15, "disagree": 0}, "mean_difference": -35.5, "mean_absolute_difference_as_percent_of_the_mean_size": 8.2, "mean_absolute_difference_in_changes_between_members_as_percent_of_their_mean_size": 8.0}, "PBEsol against r²SCAN+rVV10": {"on_each_member's_sign": {"agree": 6, "disagree": 0}, "on_each_pair's_order": {"agree": 15, "disagree": 0}, "mean_difference": -30.6, "mean_absolute_difference_as_percent_of_the_mean_size": 7.1, "mean_absolute_difference_in_changes_between_members_as_percent_of_their_mean_size": 5.6}, "LDA against r²SCAN+rVV10": {"on_each_member's_sign": {"agree": 6, "disagree": 0}, "on_each_pair's_order": {"agree": 15, "disagree": 0}, "mean_difference": 16.7, "mean_absolute_difference_as_percent_of_the_mean_size": 4.3, "mean_absolute_difference_in_changes_between_members_as_percent_of_their_mean_size": 17.5}, "HSE06 against r²SCAN+rVV10": {"on_each_member's_sign": {"agree": 6, "disagree": 0}, "on_each_pair's_order": {"agree": 15, "disagree": 0}, "mean_difference": -50.4, "mean_absolute_difference_as_percent_of_the_mean_size": 11.7, "mean_absolute_difference_in_changes_between_members_as_percent_of_their_mean_size": 6.1}}}, {"quantity": "the barrier to one step of the whole wall, in mJ/m²", "methods_and_checks": ["Plane-wave PAW DFT at 0 K in the DFT code. r²SCAN+rVV10, r²SCAN and PBEsol each have their own structures, and the LDA and HSE06 are single points on the first's, scaled to their own lattices. These barriers are for a periodic cell, and none has been checked against a measurement. In AlN eight defects' effects on one changed by 100% of their mean size, on average, in a cell of twice the area."], "members": [{"member": "−3%", "note": "The LDA's value may leave out a well halfway through the step.", "r²SCAN+rVV10": 35.9, "r²SCAN": 45.9, "PBEsol": 26.1, "LDA": 1.7, "HSE06": 24.6}, {"member": "−2%", "note": "The LDA's value may leave out a well halfway through the step.", "r²SCAN+rVV10": 50.2, "r²SCAN": 58.3, "PBEsol": 40.8, "LDA": 22.4, "HSE06": 40.9}, {"member": "−1%", "note": "The LDA's value may leave out a well halfway through the step.", "r²SCAN+rVV10": 64.7, "r²SCAN": 71.4, "PBEsol": 55.7, "LDA": 41.6, "HSE06": 57.7}, {"member": "0%", "note": "The LDA's value may leave out a well halfway through the step.", "r²SCAN+rVV10": 80.1, "r²SCAN": 85.9, "PBEsol": 71.2, "LDA": 60.1, "HSE06": 73.2}, {"member": "+1%", "note": "The functionals' separate relaxations may have ended in unlike forms of the wall, so part of their spread may come from the search. A slid wall can step more cheaply by first undoing its slide. The LDA's value may leave out a well halfway through the step.", "r²SCAN+rVV10": 95.4, "PBEsol": 95.9, "LDA": 79.8, "HSE06": 93.4}, {"member": "+2%", "note": "The LDA's value may leave out a well halfway through the step.", "r²SCAN+rVV10": 145.4, "r²SCAN": 149.3, "PBEsol": 161.1, "LDA": 142.7, "HSE06": 155.6}]}]}